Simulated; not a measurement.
{"material": "Fm-3m PbSe(100) on P4₂/mnm FeGa₃(001)", "family": "junctions of semiconductors and insulators", "design": {"substrate": "FeGa3", "film": "PbSe", "fit": 1}, "method": "One abrupt interface between two stoichiometric slabs in vacuum, at 0 K, with the film strained to the substrate. Indices are on the axes of each space group's standard setting. Each crystal was relaxed beforehand in r²SCAN+rVV10 in VASP. The learned potential PET-MAD ranked its faces and endings, and with D3 chose the arrangement, and but for magnetic metals and some other magnets set the film's thinning and inner displacements and each slab's far face, which DFT holds as they are. r²SCAN+rVV10 in our DFT code (PAW, 480 eV, dipole correction) relaxed up to 6 Å on each side of the interface, and the same atoms of each slab alone, for up to three pairs of endings. The values are those of the pair with the highest work of separation less the cost of its two cuts, which is the potential's less what the bare slabs gain in DFT. Band edges are those of the unstrained bulk crystals in HSE06, plus any spin–orbit shift, lined up by the atoms' potentials in each slab's middle, and followed to the interface along any field there. The spin–orbit shifts of PbSe are HSE06's own, on that build. They're how far the whole zone's edges move, against the mean potential, when the coupling is turned on. The spin–orbit shifts of FeGa₃ are from r²SCAN in VASP.", "check_against_measurements": {"summary": "The valence offsets were compared with published measurements on 103 pairs, whatever face was measured, and the conduction offsets on 40, many of them derived from measured gaps. They were 0.91 and 0.93 eV off (root mean square). Half of the valence offsets were within 0.38 eV, but 19 missed by over 1 eV, and the worst by 3.9 eV. Sorted afterwards, those with a face that is said to be made neutral by a partly filled plane, or with a warning of a field, did no better than predicting no change, and those with a gap of over 6 eV were about 1.2 eV off. The work and the dipole are unchecked. About a fifth of the library was added after this comparison: most of its magnets, ordered alloys and semimetals, every crystal of over 24 atoms, and those with Pr, Nd or a noble gas.", "properties": {"valence offset": {"bar": "missed, with a mean error in a change of 0.92 eV, against a bar of 0.35 and 1.76 for predicting no change", "least_change_taken_as_resolved": "0.95 eV"}, "conduction offset": {"bar": "missed, with a mean error in a change of 0.70 eV, against a bar of 0.35 and 1.42 for predicting no change", "least_change_taken_as_resolved": "0.95 eV"}}}, "known_limit": "Our DFT code often warns that a k-mesh, which is shifted off Γ, lacks the crystal's symmetry. For 107 bulk crystals with that warning, the HSE06 gaps were within 0.1 eV of VASP's. Its effect on the slabs is untested.", "warnings": ["Nothing tests how far the two crystals would react in time, or whether this interface could be grown. Other faces, endings or oxygen contents can give very different values."], "caution": "Some of these results are doubtful; see the notes after them.", "substrate": {"formula": "FeGa3", "space_group": "P4_2/mnm", "lattice_lengths_A": [6.168, 6.168, 6.461], "face": "(001)", "cells_in_the_ending": 1, "outer_planes_before_relaxing": "Ga₂, Fe₂Ga₂ at 1.7 Å (the cut goes through a plane of Ga₄, and leaves it partly filled, with Ga₂)", "on_the_relaxed_bare_face": "each element's outermost atom lies at a depth of 0.0 Å for Ga and 1.3 Å for Fe", "hse06_gap_eV": 0.9, "r2scan_rvv10_gap_without_spin_orbit_coupling_eV": 0.58, "spin_orbit_coupling_included": true, "bare_ionisation_energy_eV": 4.8, "bare_electron_affinity_eV": 3.9}, "film": {"formula": "PbSe", "space_group": "Fm-3m", "lattice_lengths_A": [6.145, 6.145, 6.145], "face": "(100)", "cells_in_the_ending": 1, "outer_planes_before_relaxing": "PbSe, PbSe at 3.1 Å", "on_the_relaxed_bare_face": "each element's outermost atom lies at a depth of 0.0 Å for Se and 0.1 Å for Pb", "note": "The lattice lengths are the unstrained crystal's, and the bare levels the strained film's.", "hse06_gap_eV": 0.15, "r2scan_rvv10_gap_without_spin_orbit_coupling_eV": 0.57, "spin_orbit_coupling_included": true, "bare_ionisation_energy_eV": 4.53, "bare_electron_affinity_eV": 4.38}, "fit": "2 cells of PbSe(100) on 1 of FeGa₃(001), with [010] along [100], in 38.0 Å² and 88 atoms; the film is strained by +0.4% and +0.4% in the plane and +0.1% along its normal", "values": {"valence_offset_eV": 0.29, "conduction_offset_eV": -0.46, "work_of_separation_J_per_m2": 1.02, "shortest_distance_across_A": 2.46, "interface_dipole_eV": 0.02, "alignment": "straddling (type I), with the lower conduction edge in PbSe and the higher valence edge in PbSe"}, "standard_errors": {}, "definitions": {"valence_offset_eV": "The film's valence edge less the substrate's.", "conduction_offset_eV": "The film's conduction edge less the substrate's.", "work_of_separation_J_per_m2": "The energy to part the interface into two relaxed slabs, with the film still strained.", "shortest_distance_across_A": "The shortest distance between an atom of the substrate and one of the film.", "interface_dipole_eV": "How far joining raises the film's levels against the substrate's, from where a common vacuum level puts them."}, "search": ["the learned potential PET-MAD, with D3's dispersion, relaxed 32 placings of 2 pairs of endings, and has a work of separation of 0.98 J/m² for this one", "FeGa₃ ends, before relaxing and in one cell of its face, in Ga₂, Fe₂Ga₂ at 1.7 Å (the cut goes through a plane of Ga₄, and leaves it partly filled, with Ga₂)", "PbSe ends, before relaxing and in one cell of its face, in PbSe, PbSe at 3.1 Å"], "other_endings": ["in the same DFT with FeGa₃ ending in another arrangement of the same planes, which ranks 0.09 J/m² behind: valence offset +0.07 eV, conduction offset −0.68 eV, dipole −0.09 eV and work of separation 0.89 J/m², with a bare ionisation energy of 4.69 eV for FeGa₃ and Se–Ga nearest across (its joined cell's furthest atom, of Pb, moved 1.00 Å)"], "bonding": "shortest distance across 2.46 Å (Se–Ga, the film's atom first); contacts within 1.17 times their covalent radii and 0.7 Å of both atoms' shortest: Se–Ga 5.3 per nm² at 2.46 Å, Pb–Fe 5.3 per nm² at 2.76–2.77 Å, Pb–Ga 5.3 per nm² at 3.08 Å", "structure": {"cell_A": [[6.168, 0.0, 0.0], [0.0, 6.168, 0.0], [0.0, 0.0, 60.48]], "symbols": "Ga Ga Fe Fe Ga Ga Ga Ga Ga Ga Fe Fe Ga Ga Ga Ga Ga Ga Fe Fe Ga Ga Ga Ga Ga Ga Fe Fe Ga Ga Ga Ga Ga Ga Fe Fe Ga Ga Ga Ga Ga Ga Fe Fe Ga Ga Ga Ga Ga Ga Fe Fe Ga Ga Ga Ga Pb Se Pb Se Pb Se Pb Se Pb Se Pb Se Pb Se Pb Se Pb Se Pb Se Pb Se Pb Se Pb Se Pb Se Pb Se Pb Se", "substrate_atoms": 56, "positions_from_the_learned_potential_A": [[2.21, 2.2, 7.23], [3.96, 3.95, 7.24], [5.28, 5.28, 8.62], [0.88, 0.89, 8.62], [0.01, 3.09, 8.41], [3.07, 6.15, 8.42], [1.01, 5.15, 10.1], [5.15, 1.02, 10.09], [4.07, 4.06, 10.28], [2.11, 2.11, 10.27], [4.04, 2.13, 11.83], [2.12, 4.04, 11.83], [0.0, 3.08, 11.82], [3.09, 6.17, 11.82], [2.13, 2.13, 13.36], [4.04, 4.04, 13.36], [5.21, 0.96, 13.53], [0.96, 5.21, 13.53], [5.2, 5.2, 15.06], [0.97, 0.97, 15.06], [0.0, 3.08, 15.06], [3.08, 0.0, 15.06], [0.96, 5.21, 16.59], [5.21, 0.96, 16.59], [4.04, 4.04, 16.76], [2.13, 2.13, 16.76], [4.05, 2.12, 18.29], [2.12, 4.05, 18.29], [0.0, 3.08, 18.29], [3.08, 0.0, 18.29], [2.13, 2.13, 19.82], [4.04, 4.04, 19.82], [5.21, 0.96, 19.99], [0.96, 5.21, 19.99], [5.2, 5.2, 21.52], [0.97, 0.97, 21.52], [0.0, 3.08, 21.52], [3.08, 0.0, 21.52], [0.96, 5.21, 23.05], [5.21, 0.96, 23.05], [4.04, 4.04, 23.22], [2.13, 2.13, 23.22], [4.04, 2.13, 24.77], [2.13, 4.04, 24.76], [0.0, 3.08, 24.76], [3.09, 6.17, 24.76], [2.1, 2.09, 26.29], [4.08, 4.07, 26.29], [5.14, 1.03, 26.51], [0.99, 5.18, 26.47], [5.26, 5.27, 27.96], [0.9, 0.91, 27.96], [0.11, 3.14, 28.17], [3.04, 6.07, 28.17], [4.07, 3.87, 29.5], [2.3, 2.1, 29.51], [4.8, 4.48, 53.22], [4.81, 1.38, 53.25], [4.81, 1.4, 50.35], [4.81, 4.47, 50.35], [4.81, 4.48, 47.15], [4.81, 1.4, 47.15], [4.81, 1.4, 44.07], [4.81, 4.48, 44.07], [4.81, 4.48, 40.99], [4.81, 1.4, 40.99], [4.81, 1.4, 37.92], [4.81, 4.48, 37.92], [4.81, 4.37, 34.84], [4.8, 1.41, 34.97], [5.34, 0.83, 30.29], [4.86, 4.41, 31.82], [1.72, 1.4, 53.22], [1.73, 4.47, 53.25], [1.73, 4.48, 50.35], [1.73, 1.39, 50.35], [1.72, 1.4, 47.15], [1.72, 4.48, 47.15], [1.72, 4.48, 44.07], [1.72, 1.4, 44.07], [1.72, 1.4, 40.99], [1.72, 4.48, 40.99], [1.72, 4.48, 37.92], [1.72, 1.4, 37.92], [1.84, 1.4, 34.84], [1.75, 4.45, 34.8], [1.73, 4.46, 31.85], [1.77, 1.34, 31.82]], "relaxed_positions_A": [[2.21, 2.2, 7.23], [3.96, 3.95, 7.24], [5.28, 5.28, 8.62], [0.88, 0.89, 8.62], [0.01, 3.09, 8.41], [3.07, 6.15, 8.42], [1.01, 5.15, 10.1], [5.15, 1.02, 10.09], [4.07, 4.06, 10.28], [2.11, 2.11, 10.27], [4.04, 2.13, 11.83], [2.12, 4.04, 11.83], [0.0, 3.08, 11.82], [3.09, 6.17, 11.82], [2.13, 2.13, 13.36], [4.04, 4.04, 13.36], [5.21, 0.96, 13.53], [0.96, 5.21, 13.53], [5.2, 5.2, 15.06], [0.97, 0.97, 15.06], [0.0, 3.08, 15.06], [3.08, 0.0, 15.06], [0.96, 5.21, 16.59], [5.21, 0.96, 16.59], [4.04, 4.04, 16.76], [2.13, 2.13, 16.76], [4.05, 2.12, 18.29], [2.12, 4.05, 18.29], [0.0, 3.08, 18.29], [3.08, 0.0, 18.29], [2.13, 2.13, 19.82], [4.04, 4.04, 19.82], [5.21, 0.96, 19.99], [0.96, 5.21, 19.99], [5.2, 5.2, 21.52], [0.97, 0.97, 21.52], [0.0, 3.08, 21.52], [3.08, 0.0, 21.52], [0.96, 5.21, 23.05], [5.21, 0.96, 23.05], [4.04, 4.04, 23.22], [2.13, 2.13, 23.22], [4.06, 2.11, 24.76], [2.14, 4.03, 24.76], [0.01, 3.09, 24.76], [3.08, 6.16, 24.76], [2.14, 2.09, 26.29], [4.08, 4.03, 26.29], [5.18, 0.99, 26.47], [1.03, 5.14, 26.54], [5.26, 5.25, 27.97], [0.92, 0.92, 27.97], [0.09, 3.13, 28.08], [3.04, 6.08, 28.08], [4.03, 3.91, 29.57], [2.26, 2.14, 29.57], [4.7, 4.58, 53.2], [4.71, 1.48, 53.22], [4.71, 1.49, 50.33], [4.71, 4.57, 50.32], [4.7, 4.58, 47.12], [4.7, 1.49, 47.12], [4.7, 1.49, 44.05], [4.7, 4.58, 44.05], [4.7, 4.58, 40.97], [4.7, 1.49, 40.97], [4.7, 1.49, 37.89], [4.7, 4.58, 37.89], [4.7, 4.48, 34.87], [4.69, 1.51, 34.89], [5.21, 0.96, 30.0], [4.59, 4.79, 31.79], [1.62, 1.49, 53.2], [1.63, 4.56, 53.22], [1.62, 4.57, 50.33], [1.62, 1.48, 50.32], [1.62, 1.49, 47.12], [1.62, 4.58, 47.12], [1.62, 4.58, 44.05], [1.62, 1.49, 44.05], [1.62, 1.49, 40.97], [1.62, 4.58, 40.97], [1.62, 4.58, 37.89], [1.62, 1.49, 37.89], [1.72, 1.5, 34.87], [1.59, 4.61, 34.76], [1.53, 4.65, 31.86], [1.38, 1.59, 31.8]], "largest_force_eV_per_A": 0.038}, "notes_on_the_results": {"warnings": ["Alone, the slab of FeGa₃ has states deep in its gap, as a face that isn't fully reconstructed does. Its bare levels, the dipole and the work may therefore be far from a real surface's, and so may the line-up where the crystals hardly bond.", "Spin–orbit coupling may close or invert PbSe's gap, so its edges may be out by a few tenths of an eV.", "The joined cell has next to no gap in r²SCAN, so the offsets depend on how the states there are filled.", "The joined cell has rearranged, moving an atom of Pb in PbSe by 1.9 Å, and another search could end elsewhere.", "The crystals have begun to react or mix, and the values include that. These atoms have lost at least half of their shortest bonds to their own crystal, and are bonded to the other: 1 Pb of PbSe (from Se to Fe).", "The comparison with measurements had no search of the whole zone, and took every spin–orbit shift from r²SCAN, so it doesn't test how the edges of PbSe are found here."]}, "run_times": ["structure search with the learned potential PET-MAD and D3 (88 atoms): 191 s on 16 vCPUs (Intel Xeon).", "r²SCAN+rVV10 potentials and edges of a bulk crystal in our DFT code, 2 runs (2 to 16 atoms): 4 to 7 s each on 16 vCPUs (AMD EPYC).", "HSE06 band edges of a bulk crystal in our DFT code (16 atoms): 9 s on 60 vCPUs (AMD EPYC).", "HSE06 band edges of a bulk crystal in our DFT code (2 atoms): 6 s on 16 vCPUs (AMD EPYC).", "r²SCAN+rVV10 relaxation of a slab in our DFT code, 5 runs (32 to 88 atoms): 38 to 1,725 s each on 16 vCPUs (AMD EPYC, Intel Xeon).", "r²SCAN+rVV10 single point of a slab in our DFT code, 5 runs (32 to 88 atoms): 30 to 246 s each on 16 vCPUs (AMD EPYC, Intel Xeon).", "HSE06 band edges of FeGa₃, at listed points and over the zone, in our DFT code (16 atoms): 20 s on 16 vCPUs (AMD EPYC).", "HSE06 band edges of PbSe, at listed points and over the zone, in our DFT code (2 atoms): 9 s on 16 vCPUs (Intel Xeon).", "HSE06 band edges of PbSe over the zone, without and with spin–orbit coupling, each started from r²SCAN, in our DFT code (2 atoms): 41 s on 16 vCPUs (Intel Xeon)."]}